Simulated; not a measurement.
{"series": "Reactions of NiCp(NO) in the gas: exchange at Ni–Cp", "what_changes": "the other molecule", "about": "These values are gathered from the members' own records, and the series may have further members that aren't given here. A pair of members is compared in the methods that have both. The methods disagree on it if two put it in opposite orders, each by more than any stated margin, and it's otherwise too close to tell if one is within that margin. Signs are counted likewise. A percentage is null where the mean size is within the margin. Agreement between methods doesn't show that they're right.", "quantities": [{"quantity": "the reaction's enthalpy at 298 K, in kJ/mol", "methods_and_checks": ["Single points in def2-TZVPD in PySCF, on ωB97X-D3(BJ) structures (or in a few cases ωB97X-V's) that the learned potential OrbMol-v2 proposed, with harmonic thermal terms. Each is one reaction of free molecules in the gas, which was listed by rule, and the pair may react faster in another way. Against measurements on small molecules, ωB97M-V missed three of our five marks. Its reaction enthalpies are off by 7 kJ/mol on average (8%) in 27 cases with no transition metal, which passed, and by 20 (24%) in 14 with one, which missed. Its 16 rates of abstraction are off threefold on average, which passed. Its 12 other rates are off twentyfold, and their changes between like cases by 106%, which missed. The worst are its only two of transition metals: Ti(NMe2)4 with NH3 is ten million times too slow, for no known reason, and Fe(CO)4 with H2, which changes spin, 20,000 times too fast. Its 20 activation energies are off by 7 kJ/mol (42%), which missed. In that order CCSD(T), which lacks that Ti case, is off by 6%, 16%, elevenfold, eightfold and 21%. Four more cases have no calculated rate. Nearly all the rates are of silanes and germanes, and none is of Mo, W, Ru, Rh or Ir, nor of an exchange between centres, a silylation, an addition to an oxo or a transfer of O."], "members": [{"member": "NiCp(NO) + Al(CH3)3 → Ni(CH3)(NO) + Al(CH3)2Cp (Cp is cyclopentadienyl, C5H5)", "note": "Its own record has doubts.", "ωB97M-V": 135.4, "PW6B95-D3(BJ)": 138.0, "PBE0-D3(BJ)": 137.2, "r²SCAN-D4": 171.1}, {"member": "NiCp(NO) + AlCl3 → NiCl(NO) + AlCpCl2 (Cp is cyclopentadienyl, C5H5)", "note": "Its own record has doubts.", "ωB97M-V": 86.9, "PW6B95-D3(BJ)": 84.6, "PBE0-D3(BJ)": 83.0, "r²SCAN-D4": 113.3}, {"member": "NiCp(NO) + AlH3 → NiH(NO) + AlH2Cp (Cp is cyclopentadienyl, C5H5)", "note": "Its own record has doubts.", "ωB97M-V": 118.0, "PW6B95-D3(BJ)": 120.9, "PBE0-D3(BJ)": 119.2, "r²SCAN-D4": 154.6}, {"member": "NiCp(NO) + CH3OH → Ni(CH3O)(NO) + CpH (Cp is cyclopentadienyl, C5H5)", "note": "Its own record has doubts.", "ωB97M-V": 117.1, "PW6B95-D3(BJ)": 122.6, "PBE0-D3(BJ)": 117.1, "r²SCAN-D4": 129.0}, {"member": "NiCp(NO) + HCOOH → Ni(HCOO)(NO) + CpH (Cp is cyclopentadienyl, C5H5)", "note": "Its own record has doubts.", "ωB97M-V": 55.1, "PW6B95-D3(BJ)": 66.4, "PBE0-D3(BJ)": 66.2, "r²SCAN-D4": 89.7}, {"member": "NiCp(NO) + HCl → NiCl(NO) + CpH (Cp is cyclopentadienyl, C5H5)", "note": "Its own record has doubts.", "ωB97M-V": 35.8, "PW6B95-D3(BJ)": 43.9, "PBE0-D3(BJ)": 38.2, "r²SCAN-D4": 62.3}, {"member": "NiCp(NO) + HI → NiI(NO) + CpH (Cp is cyclopentadienyl, C5H5)", "note": "Its own record has doubts.", "ωB97M-V": 22.0, "PW6B95-D3(BJ)": 26.7, "PBE0-D3(BJ)": 20.4, "r²SCAN-D4": 47.5}, {"member": "NiCp(NO) + N2H4 → Ni(NH2NH)(NO) + CpH (Cp is cyclopentadienyl, C5H5)", "note": "Its own record has doubts.", "ωB97M-V": 134.8, "PW6B95-D3(BJ)": 140.7, "PBE0-D3(BJ)": 135.2, "r²SCAN-D4": 148.1}, {"member": "NiCp(NO) + SiH4 → Ni(SiH3)(NO) + CpH (Cp is cyclopentadienyl, C5H5)", "note": "Its own record has doubts.", "ωB97M-V": 184.7, "PW6B95-D3(BJ)": 191.2, "PBE0-D3(BJ)": 179.1, "r²SCAN-D4": 212.7}], "agreement": {"margin": 4.0, "all methods": {"on_each_member's_sign": {"agree": 9, "disagree": 0}, "on_each_pair's_order": {"agree": 33, "disagree": 1, "too_close_to_tell": 2}}, "PW6B95-D3(BJ) against ωB97M-V": {"on_each_member's_sign": {"agree": 9, "disagree": 0}, "on_each_pair's_order": {"agree": 34, "disagree": 0, "too_close_to_tell": 2}, "mean_difference": 5.02, "mean_absolute_difference_as_percent_of_the_mean_size": 5.6, "mean_absolute_difference_in_changes_between_members_as_percent_of_their_mean_size": 7.0}, "PBE0-D3(BJ) against ωB97M-V": {"on_each_member's_sign": {"agree": 9, "disagree": 0}, "on_each_pair's_order": {"agree": 34, "disagree": 0, "too_close_to_tell": 2}, "mean_difference": 0.644, "mean_absolute_difference_as_percent_of_the_mean_size": 3.1, "mean_absolute_difference_in_changes_between_members_as_percent_of_their_mean_size": 8.2}, "r²SCAN-D4 against ωB97M-V": {"on_each_member's_sign": {"agree": 9, "disagree": 0}, "on_each_pair's_order": {"agree": 33, "disagree": 1, "too_close_to_tell": 2}, "mean_difference": 26.5, "mean_absolute_difference_as_percent_of_the_mean_size": 26.8, "mean_absolute_difference_in_changes_between_members_as_percent_of_their_mean_size": 16.3}}}, {"quantity": "the enthalpy of the fastest path's highest saddle over the free reactants at 298 K, in kJ/mol", "methods_and_checks": ["Single points in def2-TZVPD in PySCF, on ωB97X-D3(BJ) structures (or in a few cases ωB97X-V's) that the learned potential OrbMol-v2 proposed, with harmonic thermal terms. Each is one reaction of free molecules in the gas, which was listed by rule, and the pair may react faster in another way. Against measurements on small molecules, ωB97M-V missed three of our five marks. Its reaction enthalpies are off by 7 kJ/mol on average (8%) in 27 cases with no transition metal, which passed, and by 20 (24%) in 14 with one, which missed. Its 16 rates of abstraction are off threefold on average, which passed. Its 12 other rates are off twentyfold, and their changes between like cases by 106%, which missed. The worst are its only two of transition metals: Ti(NMe2)4 with NH3 is ten million times too slow, for no known reason, and Fe(CO)4 with H2, which changes spin, 20,000 times too fast. Its 20 activation energies are off by 7 kJ/mol (42%), which missed. In that order CCSD(T), which lacks that Ti case, is off by 6%, 16%, elevenfold, eightfold and 21%. Four more cases have no calculated rate. Nearly all the rates are of silanes and germanes, and none is of Mo, W, Ru, Rh or Ir, nor of an exchange between centres, a silylation, an addition to an oxo or a transfer of O."], "members": [{"member": "NiCp(NO) + Al(CH3)3 → Ni(CH3)(NO) + Al(CH3)2Cp (Cp is cyclopentadienyl, C5H5)", "note": "Its own record has doubts.", "ωB97M-V": -2.5, "PW6B95-D3(BJ)": -3.6, "PBE0-D3(BJ)": -0.3, "r²SCAN-D4": 11.4}, {"member": "NiCp(NO) + AlCl3 → NiCl(NO) + AlCpCl2 (Cp is cyclopentadienyl, C5H5)", "note": "Its own record has doubts.", "ωB97M-V": -32.1, "PW6B95-D3(BJ)": -34.7, "PBE0-D3(BJ)": -33.9, "r²SCAN-D4": -27.3}, {"member": "NiCp(NO) + AlH3 → NiH(NO) + AlH2Cp (Cp is cyclopentadienyl, C5H5)", "note": "Its own record has doubts.", "ωB97M-V": -16.4, "PW6B95-D3(BJ)": -20.8, "PBE0-D3(BJ)": -20.4, "r²SCAN-D4": -16.4}, {"member": "NiCp(NO) + CH3OH → Ni(CH3O)(NO) + CpH (Cp is cyclopentadienyl, C5H5)", "note": "Its own record has doubts.", "ωB97M-V": 106.3, "PW6B95-D3(BJ)": 114.4, "PBE0-D3(BJ)": 95.6, "r²SCAN-D4": 98.5}, {"member": "NiCp(NO) + HCOOH → Ni(HCOO)(NO) + CpH (Cp is cyclopentadienyl, C5H5)", "note": "Its own record has doubts.", "ωB97M-V": 70.8, "PW6B95-D3(BJ)": 78.1, "PBE0-D3(BJ)": 68.4, "r²SCAN-D4": 81.0}, {"member": "NiCp(NO) + HCl → NiCl(NO) + CpH (Cp is cyclopentadienyl, C5H5)", "note": "Its own record has doubts.", "ωB97M-V": 75.2, "PW6B95-D3(BJ)": 74.8, "PBE0-D3(BJ)": 61.1, "r²SCAN-D4": 75.0}, {"member": "NiCp(NO) + HI → NiI(NO) + CpH (Cp is cyclopentadienyl, C5H5)", "note": "Its own record has doubts.", "ωB97M-V": 81.1, "PW6B95-D3(BJ)": 71.9, "PBE0-D3(BJ)": 58.2, "r²SCAN-D4": 78.0}, {"member": "NiCp(NO) + N2H4 → Ni(NH2NH)(NO) + CpH (Cp is cyclopentadienyl, C5H5)", "note": "Its own record has doubts.", "ωB97M-V": 138.8, "PW6B95-D3(BJ)": 143.2, "PBE0-D3(BJ)": 120.5, "r²SCAN-D4": 115.4}, {"member": "NiCp(NO) + SiH4 → Ni(SiH3)(NO) + CpH (Cp is cyclopentadienyl, C5H5)", "note": "Its own record has doubts.", "ωB97M-V": 158.5, "PW6B95-D3(BJ)": 161.8, "PBE0-D3(BJ)": 149.3, "r²SCAN-D4": 136.1}], "agreement": {"margin": 4.0, "all methods": {"on_each_member's_sign": {"agree": 8, "disagree": 0, "too_close_to_tell": 1}, "on_each_pair's_order": {"agree": 33, "disagree": 2, "too_close_to_tell": 1}}, "PW6B95-D3(BJ) against ωB97M-V": {"on_each_member's_sign": {"agree": 8, "disagree": 0, "too_close_to_tell": 1}, "on_each_pair's_order": {"agree": 33, "disagree": 1, "too_close_to_tell": 2}, "mean_difference": 0.6, "mean_absolute_difference_as_percent_of_the_mean_size": 6.0, "mean_absolute_difference_in_changes_between_members_as_percent_of_their_mean_size": 8.4}, "PBE0-D3(BJ) against ωB97M-V": {"on_each_member's_sign": {"agree": 8, "disagree": 0, "too_close_to_tell": 1}, "on_each_pair's_order": {"agree": 33, "disagree": 2, "too_close_to_tell": 1}, "mean_difference": -9.02, "mean_absolute_difference_as_percent_of_the_mean_size": 12.6, "mean_absolute_difference_in_changes_between_members_as_percent_of_their_mean_size": 12.4}, "r²SCAN-D4 against ωB97M-V": {"on_each_member's_sign": {"agree": 8, "disagree": 0, "too_close_to_tell": 1}, "on_each_pair's_order": {"agree": 33, "disagree": 1, "too_close_to_tell": 2}, "mean_difference": -3.11, "mean_absolute_difference_as_percent_of_the_mean_size": 12.6, "mean_absolute_difference_in_changes_between_members_as_percent_of_their_mean_size": 18.9}}}]}